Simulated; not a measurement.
{"reaction": "WBr5 + SiH3 → WBr4 + SiH3Br", "what": "Abstraction in the gas: SiH3 takes Br from W.", "about": "One reaction of two uncharged molecules in the gas. The first is a precursor for atomic layer or chemical vapour deposition, a fragment of one or the product of its earlier exchanges, and the other a co-reactant, etchant, by-product or radical that it may meet. Such reactions run where doses overlap, and are only analogues of those on a surface. The reaction was listed by rule, so the same pair may react faster in another way, and its molecules may never have been made. Each is taken as a monomer, though some, such as BH3 and many of Al's, dimerise. Formulas show which atoms are joined, and no multiple bonds.", "method": {"program": "PySCF 2.15.1, in Gaussian basis sets with density fitting. Elements beyond Kr have scalar-relativistic core potentials, and lighter ones no relativity.", "search": "The learned potential OrbMol-v2 searched each molecule's shapes, conformers and spins. It sought the path from random guesses with the bonds half made, and by drawing the free molecules together, and followed each saddle down on both sides. Isomers of one complex are taken to interconvert freely.", "structures": "The lowest few forms of each molecule and the lowest path's saddles were relaxed in ωB97X-D3(BJ), in def2-TZVP with def2-SVP on C and H. So were that path's intermediates, and the reactants' complex and the deepest one where the potential binds them by over 34 kJ/mol, in one whole spin. That functional also gave the harmonic vibrations (by finite differences), the dipoles, the Mayer bond orders and the Hirshfeld charges, whose free atoms are spherical, spin-restricted Hartree–Fock ones.", "energies": "Single points on those structures in def2-TZVPD, with no counterpoise correction. ωB97M-V is the main method, and each molecule has the spin that is lowest in it. Open shells are unrestricted, and so is a singlet saddle, pair's complex or molecule with a partly filled d shell, where ωB97X-D3(BJ) finds that lower. Those states were tested for stability only in that functional, from which the others start. The d⁰ molecules of Cr, Ru and Os were tested too, unless a doubt says otherwise, but are taken as open shells only where all four functionals prefer that by 8 kJ/mol or more, since exact exchange favours it. Other singlet molecules are restricted and untested. r²SCAN has no exact exchange, and usually puts barriers too low. Spin–orbit coupling is left out, but for the levels of free O, OH and halogen atoms, which are from separate first-order PBE0 runs in our DFT code.", "CCSD(T)": "On restricted Hartree–Fock orbitals with a frozen core, in def2-TZVPP, plus MP2's change on going to def2-QZVPP. It isn't extrapolated to a complete basis. Transition metals' outer s and p shells, and the d shells of Ga to Br and In to I, are correlated in these valence bases with no counterpoise correction, which overbinds their saddles and complexes (by up to 26 kJ/mol, or 39%, in a few tests in MP2).", "thermal_terms": "Ideal gases at 1 bar, of rigid rotors with unscaled harmonic vibrations, each in one conformer. The entropy of modes under about 100 cm⁻¹ is damped by Grimme's formula. All the methods share these terms.", "rates": "Transition-state theory from the free reactants over each saddle, with Eckart's tunnelling. That is in series with their meeting, as hard spheres 5 Å across, and with the products' parting, by detailed balance with such a meeting (or for a single product, with its falling apart at kT/h). They're forward rates, in the limit of high pressure, with any complex in a steady state. An error of 10 kJ/mol changes one eightfold at 300 °C. The shared entropies' error can be tenfold too, and isn't in the spread."}, "known_errors": ["Against measurements on small molecules, ωB97M-V missed three of our five marks. Its reaction enthalpies are off by 7 kJ/mol on average (8%) in 27 cases with no transition metal, which passed, and by 20 (24%) in 14 with one, which missed. Its 16 rates of abstraction are off threefold on average, which passed. Its 12 other rates are off twentyfold, and their changes between like cases by 106%, which missed. The worst are its only two of transition metals: Ti(NMe2)4 with NH3 is ten million times too slow, for no known reason, and Fe(CO)4 with H2, which changes spin, 20,000 times too fast. Its 20 activation energies are off by 7 kJ/mol (42%), which missed. In that order CCSD(T), which lacks that Ti case, is off by 6%, 16%, elevenfold, eightfold and 21%. Four more cases have no calculated rate. Nearly all the rates are of silanes and germanes, and none is of Mo, W, Ru, Rh or Ir, nor of an exchange between centres, a silylation, an addition to an oxo or a transfer of O.", "In 47 random cases with a rate, most of them small, a separate search from other random starts gave one over ten times higher in 1 (2%), by 300,000 times, and over ten times lower in 2.", "DFT refines only the potential's lowest saddle for a stage, unless that fails. "], "molecules": {"WBr5": {"spin": "doublet", "reacting_bonds": ["W–Br 2.39 Å, order 1.20"], "charges_e": ["W +0.39"], "dipole_D": 1.19, "symmetry_number": 2}, "SiH3": {"spin": "doublet", "dipole_D": 0.01, "symmetry_number": 3}, "WBr4": {"spin": "triplet", "other_spins_over_it_kJ_mol": {"singlet, as one determinant that mixes spins (⟨S²⟩ is 1.00 in ωB97M-V), so the pure spin's gap can be twice this": {"ωB97M-V": 30.9, "PW6B95-D3(BJ)": 29.7, "PBE0-D3(BJ)": 32.6, "r²SCAN-D4": 38.9}}, "charges_e": ["W +0.36"], "dipole_D": 0.01, "symmetry_number": 12}, "SiH3Br": {"spin": "singlet", "reacting_bonds": ["Si–Br 2.21 Å, order 1.13"], "charges_e": ["Si +0.31"], "dipole_D": 1.37, "symmetry_number": 3}}, "reaction_enthalpy_at_298_K_kJ_mol": {"ωB97M-V": -225.2, "PW6B95-D3(BJ)": -197.6, "PBE0-D3(BJ)": -195.9, "r²SCAN-D4": -184.1, "CCSD(T)": -197.7, "range": "41.1 kJ/mol, 21% of their mean size", "signs": "agree"}, "of_which_zero_point_kJ_mol": 8.9, "reaction_entropy_at_298_K_J_mol_K": -3.4, "ωB97M-V_reaction_free_energy_at_1_bar_kJ_mol": {"100 °C": -223.7, "200 °C": -222.8, "300 °C": -221.7, "400 °C": -220.4}, "paths": [{"whole_spin": "triplet", "tries": 80, "path": "The lowest found. A lower one may exist.", "stages": [{"no_barrier": "On the potential the free reactants can fall together into the products' complex with no barrier. ωB97X-D3(BJ) single points at 20 places on that approach, from +8 to -262 kJ/mol over those molecules in their lowest spins, show none over 4 kJ/mol, though one between two of them wouldn't show, and that functional and basis tend to bind more than ωB97M-V does."}], "lowest_complexes_found": [{"what": "the products' complex", "enthalpy_over_the_free_reactants_at_298_K_kJ_mol": {"ωB97M-V": -249.6, "PW6B95-D3(BJ)": -221.8, "PBE0-D3(BJ)": -218.4, "r²SCAN-D4": -194.6, "range": "55.0 kJ/mol, 25% of their mean size", "signs": "agree"}, "entropy_at_298_K_J_mol_K": -146.3, "parting": ["W–Br 2.74 Å, order 0.36"], "forming": ["Si–Br 2.26 Å, order 0.98"], "charge_on_the_first_reactants_atoms_e": -0.16, "spin_on_them": 1.99}]}], "rates": {"no_saddle": "The methods enter only by the reaction's free energy, so their agreement says nothing of the rate's error.", "°C": [100, 200, 300, 400], "log10_rate_constant_cm3_per_molecule_and_s": {"hard spheres": [-9.4, -9.3, -9.3, -9.3]}, "ωB97M-V_log10_chance_per_collision": [0.0, 0.0, 0.0, 0.0], "ωB97M-V_limited_at_300_°C_by": "the reactants' meeting, so this is only a ceiling, and the need to line up can make the real rate far lower"}, "doubts": ["An open 5d shell has strong spin–orbit coupling, which is left out, and can move these energies by tens of kJ/mol."], "run_times": ["search over shapes, conformers and spins, with the learned potential OrbMol-v2, 4 runs (4 to 6 atoms): 12 to 18 s each on 4 vCPUs (AMD EPYC).", "ωB97X-D3(BJ) relaxations and vibrations, and single points in four functionals, in PySCF, 2 runs (5 to 6 atoms): 4,438 to 6,955 s each on 16 vCPUs (AMD EPYC).", "ωB97X-D3(BJ) relaxations and vibrations, and single points in four functionals, in PySCF, 2 runs (4 to 5 atoms): 22 to 60 s each on 4 vCPUs (AMD EPYC).", "search for a reaction's path, with the learned potential OrbMol-v2 (10 atoms): 140 s on 16 vCPUs (AMD EPYC).", "ωB97X-D3(BJ) single points along a path, in PySCF (10 atoms): 6,296 s on 16 vCPUs (AMD EPYC).", "ωB97X-D3(BJ) relaxation of a complex, its vibrations, and single points in four functionals, in PySCF, 2 runs (10 atoms): 2,422 to 7,492 s each on 16 vCPUs (AMD EPYC).", "CCSD(T) in a triple-zeta basis, and MP2 in that and a quadruple-zeta one, in PySCF, 2 runs (5 to 6 atoms): 3,268 to 10,660 s each on 32 vCPUs (Intel Xeon).", "CCSD(T) in a triple-zeta basis, and MP2 in that and a quadruple-zeta one, in PySCF, 2 runs (4 to 5 atoms): 16 to 31 s each on 4 vCPUs (AMD EPYC)."]}